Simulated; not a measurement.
{"material": "Pm-3n Nb₃Sn(110) on Fdd2 Au₂O₃(010)", "family": "metals on semiconductors and insulators", "design": {"substrate": "Au2O3", "film": "Nb3Sn", "fit": 1}, "method": "One abrupt interface between two stoichiometric slabs in vacuum, at 0 K, with the film strained to the substrate. Indices are on the axes of each space group's standard setting. Each crystal was relaxed beforehand in r²SCAN+rVV10 in VASP. The learned potential PET-MAD ranked its faces and endings, and with D3 chose the arrangement, and but for magnetic metals and some other magnets set the film's thinning and inner displacements and each slab's far face, which DFT holds as they are. r²SCAN+rVV10 in our DFT code (PAW, 480 eV, dipole correction) relaxed up to 6 Å on each side of the interface, and the same atoms of each slab alone, for up to three pairs of endings. The values are those of the pair with the highest work of separation less the cost of its two cuts, which is the potential's less what the bare slabs gain in DFT. Band edges are those of the unstrained bulk crystals in HSE06, plus any spin–orbit shift from r²SCAN in VASP, lined up by the atoms' potentials in each slab's middle, and followed to the interface along any field there.", "check_against_measurements": {"summary": "The barriers were compared with published measurements on 249 pairs, whatever face was measured and with a pair's two barriers related by its measured gap, and were 0.45 eV off for electrons and 0.53 for holes (root mean square), with the largest misses on wide gaps. Their differences between two substrates under one metal beat predicting none, though for electrons only narrowly without the gaps of over 5 eV, but those between two metals on one substrate didn't: they were 0.44 eV off against 0.38, though 70% of those measured at 0.2 eV or more had the right sign. The works were compared with those of 62 pairs, mostly from liquid drops on ceramics or glass and then raised by 28% (the median by which the solid metals' calculated surface energies exceed their liquids' measured surface tensions), and were 0.76 J/m² too high on average, most of all on nitrides, SiC and diamond, and their differences were worse than predicting none (1.04 against 0.54 J/m²). The dipole is unchecked. Where two metals' barriers were calculated to differ by 0.65 eV or more, the measured difference was typically a third of that, so a ranking of metals is the calculation's, and may not hold in real contacts. The 25 electron barriers that were calculated at 0.6 eV or less, with 1.5 eV or more for holes, were 0.5 eV too low on average. About a fifth of the library was added after this comparison: most of its magnets, ordered alloys and semimetals, every crystal of over 24 atoms, and those with Pr, Nd or a noble gas. Eleven electron barriers with those metals, seven of them Cr's, were then 0.77 eV off, or 0.43 without Cr on BN, which was 2.2 eV too low. Three more were stopped unfinished.", "properties": {"electron barrier": {"bar": "missed, with an error in a change of substrate of 0.63 eV, against a bar of 0.40 and 1.31 for predicting no change", "least_change_taken_as_resolved": "0.65 eV"}, "hole barrier": {"bar": "missed, with an error in a change of substrate of 0.80 eV, against a bar of 0.40 and 1.71 for predicting no change", "least_change_taken_as_resolved": "0.8 eV"}}, "failed": {"a barrier's change between two metals on one substrate": "an error of 0.44 eV, against a bar of 0.40 and 0.38 for predicting no change", "work of separation": "an error in a change of 1.04 J/m², against a bar of 0.45 and 0.54 for predicting no change"}}, "known_limit": "Against measurements of liquid metals on crystals with a gap, this method's works of separation did worse than predicting no change. They are those of ideal, clean faces, and can be many times the measured ones, above all on diamond, SiC and nitrides. Our DFT code often warns that a k-mesh, which is shifted off Γ, lacks the crystal's symmetry. For 107 bulk crystals with that warning, the HSE06 gaps were within 0.1 eV of VASP's. Its effect on the slabs is untested.", "warnings": ["Nothing tests how far the two crystals would react in time, or whether this interface could be grown. Other faces, endings or oxygen contents can give very different values."], "caution": "Some of these results are doubtful; see the notes after them.", "substrate": {"formula": "Au2O3", "space_group": "Fdd2", "lattice_lengths_A": [10.542, 12.862, 3.847], "face": "(010)", "cells_in_the_ending": 1, "outer_planes_before_relaxing": "O, Au at 0.5 Å, O at 1.1 Å, Au at 1.6 Å", "on_the_relaxed_bare_face": "each element's outermost atom lies at a depth of 0.0 Å for O and 0.5 Å for Au", "hse06_gap_eV": 2.5, "r2scan_rvv10_gap_without_spin_orbit_coupling_eV": 1.28, "spin_orbit_coupling_included": true, "bare_ionisation_energy_eV": 7.57, "bare_electron_affinity_eV": 5.06}, "film": {"formula": "Nb3Sn", "space_group": "Pm-3n", "lattice_lengths_A": [5.291, 5.291, 5.291], "face": "(110)", "cells_in_the_ending": 1, "outer_planes_before_relaxing": "Sn, Nb₂ at 0.9 Å, Nb₂ at 1.9 Å, Nb₂ at 2.8 Å (the cut goes through a plane of Sn₂, and leaves it partly filled, with Sn)", "on_the_relaxed_bare_face": "each element's outermost atom lies at a depth of 0.0 Å for Sn and 0.9 Å for Nb", "note": "The lattice lengths are the unstrained crystal's, and the bare levels the strained film's.", "bare_work_function_eV": 4.51}, "fit": "2 cells of Nb₃Sn(110) on 4 of Au₂O₃(010), with [1-10] along [001], in 81.1 Å² and 204 atoms; the film is strained by +2.8% and −0.4% in the plane and −1.2% along its normal", "values": {"electron_barrier_eV": 1.41, "hole_barrier_eV": 1.09, "work_of_separation_J_per_m2": 5.82, "shortest_distance_across_A": 1.82, "interface_dipole_eV": -1.97}, "standard_errors": {}, "definitions": {"electron_barrier_eV": "The substrate's conduction edge less the Fermi level.", "hole_barrier_eV": "The Fermi level less the substrate's valence edge.", "work_of_separation_J_per_m2": "The energy to part the interface into two relaxed slabs, with the film still strained.", "shortest_distance_across_A": "The shortest distance between an atom of the substrate and one of the film.", "interface_dipole_eV": "How far joining raises the film's levels against the substrate's, from where a common vacuum level puts them."}, "search": ["the learned potential PET-MAD, with D3's dispersion, relaxed 32 placings of 3 pairs of endings, and has a work of separation of 6.07 J/m² for this one", "Au₂O₃ ends, before relaxing and in one cell of its face, in O, Au at 0.5 Å, O at 1.1 Å, Au at 1.6 Å", "Nb₃Sn ends, before relaxing and in one cell of its face, in Sn, Nb₂ at 0.9 Å, Nb₂ at 1.9 Å, Nb₂ at 2.8 Å (the cut goes through a plane of Sn₂, and leaves it partly filled, with Sn)"], "other_endings": [], "bonding": "shortest distance across 1.82 Å (Nb–O, the film's atom first); contacts within 1.17 times their covalent radii and 0.7 Å of both atoms' shortest: Nb–O 16.0 per nm² at 1.82–2.16 Å, Sn–O 2.5 per nm² at 2.04–2.06 Å, Sn–Au 2.5 per nm² at 2.57–2.70 Å, Nb–Au 2.5 per nm² at 2.70–3.17 Å", "structure": {"cell_A": [[-7.694, 0.0, 0.0], [0.0, -10.542, 0.0], [0.0, 0.0, 50.4]], "symbols": "O Au O Au O O Au O Au O O Au O Au O O Au O Au O O Au O Au O O Au O Au O O Au O Au O O Au O Au O O Au O Au O O Au O Au O O Au O Au O O Au O Au O O Au O Au O O Au O Au O O Au O Au O O Au O Au O O Au O Au O O Au O Au O O Au O Au O O Au O Au O O Au O Au O O Au O Au O O Au O Au O O Au O Au O O Au O Au O O Au O Au O O Au O Au O O Au O Au O Sn Nb Nb Nb Nb Nb Nb Sn Sn Nb Nb Nb Nb Nb Nb Sn Sn Nb Nb Nb Nb Nb Nb Sn Sn Nb Nb Nb Nb Nb Nb Sn Sn Nb Nb Nb Nb Nb Nb Sn Sn Nb Nb Nb Nb Nb Nb Sn Sn Nb Nb Nb Nb Nb Nb Sn Sn Nb Nb Nb Nb Nb Nb Sn", "substrate_atoms": 140, "positions_from_the_learned_potential_A": [[-6.6, -2.61, 6.74], [-5.21, -3.88, 7.26], [-3.85, -5.28, 7.52], [-6.93, -1.42, 8.26], [-4.44, -2.82, 8.88], [-7.24, -0.18, 9.9], [-3.89, -4.04, 10.38], [-6.49, -2.64, 10.97], [-3.87, -1.23, 11.54], [-3.36, -5.08, 12.02], [-4.33, -2.44, 13.11], [-2.91, -3.87, 13.59], [-5.51, -5.27, 14.17], [-4.83, -1.4, 14.76], [-6.25, -2.83, 15.23], [-5.29, -0.19, 16.33], [-5.79, -4.04, 16.8], [-4.55, -2.64, 17.39], [-5.79, -1.23, 17.98], [-5.29, -5.08, 18.45], [-6.25, -2.44, 19.55], [-4.83, -3.87, 20.02], [-3.59, -5.27, 20.6], [-6.75, -1.4, 21.19], [-4.33, -2.83, 21.66], [-7.21, -0.19, 22.76], [-3.84, -4.09, 23.21], [-6.58, -2.59, 23.97], [-3.83, -1.31, 24.32], [-3.38, -5.12, 24.83], [-4.35, -2.73, 25.66], [-2.74, -3.56, 26.55], [-5.73, -4.57, 27.73], [-5.22, -1.6, 26.95], [-5.65, -2.6, 29.71], [-2.75, -2.61, 6.74], [-1.36, -3.88, 7.26], [-0.0, -5.28, 7.52], [-3.08, -1.42, 8.26], [-0.6, -2.82, 8.88], [-3.39, -0.18, 9.9], [-0.05, -4.04, 10.38], [-2.64, -2.64, 10.97], [-0.03, -1.23, 11.54], [-7.21, -5.08, 12.02], [-0.48, -2.44, 13.11], [-6.75, -3.87, 13.59], [-1.66, -5.27, 14.17], [-0.98, -1.4, 14.76], [-2.4, -2.83, 15.23], [-1.44, -0.19, 16.33], [-1.94, -4.04, 16.8], [-0.7, -2.64, 17.39], [-1.94, -1.23, 17.98], [-1.44, -5.08, 18.45], [-2.4, -2.44, 19.55], [-0.98, -3.87, 20.02], [-7.43, -5.27, 20.6], [-2.91, -1.4, 21.19], [-0.48, -2.83, 21.66], [-3.36, -0.19, 22.76], [-0.04, -4.04, 23.29], [-2.56, -2.69, 23.77], [-0.11, -1.14, 24.47], [-7.23, -5.11, 24.87], [-0.64, -1.88, 26.27], [-7.12, -3.29, 26.99], [-1.13, -4.53, 27.31], [-0.62, -0.06, 28.02], [-1.55, -2.76, 29.53], [-4.68, -7.88, 6.74], [-3.28, -9.15, 7.26], [-1.93, -0.0, 7.52], [-5.01, -6.69, 8.26], [-2.52, -8.09, 8.88], [-5.31, -5.45, 9.9], [-1.97, -9.31, 10.38], [-4.56, -7.91, 10.97], [-1.95, -6.51, 11.54], [-1.44, -10.35, 12.02], [-2.4, -7.71, 13.11], [-0.98, -9.14, 13.59], [-3.59, 0.0, 14.17], [-2.91, -6.67, 14.76], [-4.33, -8.1, 15.23], [-3.36, -5.46, 16.33], [-3.87, -9.31, 16.8], [-2.62, -7.91, 17.39], [-3.87, -6.51, 17.98], [-3.36, -10.35, 18.45], [-4.33, -7.71, 19.55], [-2.91, -9.14, 20.02], [-1.66, 0.0, 20.6], [-4.83, -6.67, 21.19], [-2.4, -8.1, 21.66], [-5.29, -5.46, 22.76], [-1.98, -9.28, 23.25], [-4.56, -7.89, 23.84], [-1.99, -6.46, 24.47], [-1.46, -10.23, 24.96], [-2.54, -7.35, 26.18], [-0.13, -8.89, 25.82], [-3.64, -0.04, 26.93], [-1.51, -7.74, 28.04], [-4.57, -8.07, 28.12], [-0.83, -7.88, 6.74], [-7.13, -9.15, 7.26], [-5.77, -0.0, 7.52], [-1.16, -6.69, 8.26], [-6.37, -8.09, 8.88], [-1.47, -5.45, 9.9], [-5.82, -9.31, 10.38], [-0.72, -7.91, 10.97], [-5.8, -6.51, 11.54], [-5.29, -10.35, 12.02], [-6.25, -7.71, 13.11], [-4.83, -9.14, 13.59], [-7.43, 0.0, 14.17], [-6.75, -6.67, 14.76], [-0.48, -8.1, 15.23], [-7.21, -5.46, 16.33], [-0.02, -9.31, 16.8], [-6.47, -7.91, 17.39], [-0.02, -6.51, 17.98], [-7.21, -10.35, 18.45], [-0.48, -7.71, 19.55], [-6.75, -9.14, 20.02], [-5.51, 0.0, 20.6], [-0.98, -6.67, 21.19], [-6.25, -8.1, 21.66], [-1.44, -5.46, 22.76], [-5.78, -9.3, 23.21], [-0.72, -7.87, 23.86], [-5.85, -6.47, 24.41], [-5.21, -10.33, 24.83], [-6.24, -7.6, 26.1], [-4.77, -9.02, 26.36], [-6.05, -0.26, 28.12], [-6.64, -7.06, 28.92], [-6.71, -9.18, 30.09], [-6.74, -2.69, 43.66], [-7.48, -5.33, 42.68], [-1.9, -2.7, 42.64], [-4.83, -4.03, 41.75], [-4.83, -6.64, 41.75], [-1.83, -5.34, 41.09], [-0.08, -2.71, 40.93], [-2.87, -2.71, 39.94], [-6.73, -5.34, 39.92], [-3.84, -5.34, 39.14], [-5.73, -2.71, 39.13], [-0.95, -4.02, 38.15], [-0.95, -6.66, 38.15], [-5.74, -5.34, 37.21], [-3.86, -2.71, 37.21], [-6.72, -2.71, 36.3], [-2.88, -5.34, 36.3], [-0.02, -5.34, 35.39], [-1.89, -2.71, 35.39], [-4.81, -4.04, 34.47], [-4.8, -6.67, 34.45], [-1.89, -5.34, 33.5], [-0.06, -2.74, 33.51], [-2.92, -2.68, 32.74], [-6.61, -5.38, 32.57], [-3.79, -5.24, 31.39], [-5.67, -2.68, 31.84], [-0.96, -4.02, 31.0], [-0.91, -6.58, 30.72], [-5.92, -4.64, 29.54], [-3.58, -2.7, 29.92], [-2.55, -5.22, 28.66], [-6.74, -7.96, 43.66], [-7.48, -0.05, 42.68], [-1.9, -7.97, 42.64], [-4.83, -9.3, 41.75], [-4.83, -1.37, 41.75], [-1.83, -0.07, 41.09], [-0.08, -7.98, 40.93], [-2.87, -7.98, 39.94], [-6.73, -0.07, 39.92], [-3.84, -0.07, 39.14], [-5.73, -7.98, 39.13], [-0.95, -9.29, 38.15], [-0.95, -1.39, 38.15], [-5.74, -0.07, 37.21], [-3.86, -7.98, 37.21], [-6.72, -7.98, 36.3], [-2.88, -0.07, 36.3], [-0.02, -0.07, 35.39], [-1.89, -7.98, 35.39], [-4.78, -9.26, 34.45], [-4.8, -1.38, 34.5], [-1.93, -0.01, 33.49], [-7.67, -7.96, 33.43], [-2.87, -7.93, 32.57], [-6.75, -0.1, 32.76], [-3.91, -0.05, 31.63], [-5.74, -8.09, 31.49], [-0.95, -9.21, 30.63], [-1.05, -1.32, 30.91], [-6.06, -0.51, 29.98], [-3.7, -7.77, 29.74], [-3.05, -10.49, 28.93]], "relaxed_positions_A": [[-6.6, -2.61, 6.74], [-5.21, -3.88, 7.26], [-3.85, -5.28, 7.52], [-6.93, -1.42, 8.26], [-4.44, -2.82, 8.88], [-7.24, -0.18, 9.9], [-3.89, -4.04, 10.38], [-6.49, -2.64, 10.97], [-3.87, -1.23, 11.54], [-3.36, -5.08, 12.02], [-4.33, -2.44, 13.11], [-2.91, -3.87, 13.59], [-5.51, -5.27, 14.17], [-4.83, -1.4, 14.76], [-6.25, -2.83, 15.23], [-5.29, -0.19, 16.33], [-5.79, -4.04, 16.8], [-4.55, -2.64, 17.39], [-5.79, -1.23, 17.98], [-5.29, -5.08, 18.45], [-6.25, -2.44, 19.55], [-4.83, -3.87, 20.02], [-3.59, -5.27, 20.6], [-6.75, -1.4, 21.19], [-4.33, -2.83, 21.66], [-7.21, -0.19, 22.76], [-3.85, -4.09, 23.21], [-6.57, -2.6, 23.98], [-3.8, -1.3, 24.32], [-3.4, -5.12, 24.84], [-4.28, -2.71, 25.68], [-2.71, -3.6, 26.55], [-5.7, -4.62, 27.66], [-5.25, -1.61, 26.92], [-5.68, -2.59, 29.63], [-2.75, -2.61, 6.74], [-1.36, -3.88, 7.26], [-0.0, -5.28, 7.52], [-3.08, -1.42, 8.26], [-0.6, -2.82, 8.88], [-3.39, -0.18, 9.9], [-0.05, -4.04, 10.38], [-2.64, -2.64, 10.97], [-0.03, -1.23, 11.54], [-7.21, -5.08, 12.02], [-0.48, -2.44, 13.11], [-6.75, -3.87, 13.59], [-1.66, -5.27, 14.17], [-0.98, -1.4, 14.76], [-2.4, -2.83, 15.23], [-1.44, -0.19, 16.33], [-1.94, -4.04, 16.8], [-0.7, -2.64, 17.39], [-1.94, -1.23, 17.98], [-1.44, -5.08, 18.45], [-2.4, -2.44, 19.55], [-0.98, -3.87, 20.02], [-7.43, -5.27, 20.6], [-2.91, -1.4, 21.19], [-0.48, -2.83, 21.66], [-3.36, -0.19, 22.76], [-0.04, -4.04, 23.29], [-2.56, -2.7, 23.76], [-0.1, -1.15, 24.46], [-7.23, -5.11, 24.89], [-0.65, -1.92, 26.25], [-7.1, -3.35, 26.9], [-1.17, -4.6, 27.36], [-0.68, -0.17, 28.07], [-1.57, -2.69, 29.56], [-4.68, -7.88, 6.74], [-3.28, -9.15, 7.26], [-1.93, -0.0, 7.52], [-5.01, -6.69, 8.26], [-2.52, -8.09, 8.88], [-5.31, -5.45, 9.9], [-1.97, -9.31, 10.38], [-4.56, -7.91, 10.97], [-1.95, -6.51, 11.54], [-1.44, -10.35, 12.02], [-2.4, -7.71, 13.11], [-0.98, -9.14, 13.59], [-3.59, 0.0, 14.17], [-2.91, -6.67, 14.76], [-4.33, -8.1, 15.23], [-3.36, -5.46, 16.33], [-3.87, -9.31, 16.8], [-2.62, -7.91, 17.39], [-3.87, -6.51, 17.98], [-3.36, -10.35, 18.45], [-4.33, -7.71, 19.55], [-2.91, -9.14, 20.02], [-1.66, 0.0, 20.6], [-4.83, -6.67, 21.19], [-2.4, -8.1, 21.66], [-5.29, -5.46, 22.76], [-1.98, -9.28, 23.25], [-4.58, -7.89, 23.84], [-2.02, -6.46, 24.44], [-1.45, -10.24, 24.96], [-2.63, -7.42, 26.07], [-0.13, -8.91, 25.8], [-3.68, -0.03, 26.97], [-1.59, -7.71, 27.88], [-4.68, -8.13, 28.15], [-0.83, -7.88, 6.74], [-7.13, -9.15, 7.26], [-5.77, -0.0, 7.52], [-1.16, -6.69, 8.26], [-6.37, -8.09, 8.88], [-1.47, -5.45, 9.9], [-5.82, -9.31, 10.38], [-0.72, -7.91, 10.97], [-5.8, -6.51, 11.54], [-5.29, -10.35, 12.02], [-6.25, -7.71, 13.11], [-4.83, -9.14, 13.59], [-7.43, 0.0, 14.17], [-6.75, -6.67, 14.76], [-0.48, -8.1, 15.23], [-7.21, -5.46, 16.33], [-0.02, -9.31, 16.8], [-6.47, -7.91, 17.39], [-0.02, -6.51, 17.98], [-7.21, -10.35, 18.45], [-0.48, -7.71, 19.55], [-6.75, -9.14, 20.02], [-5.51, 0.0, 20.6], [-0.98, -6.67, 21.19], [-6.25, -8.1, 21.66], [-1.44, -5.46, 22.76], [-5.77, -9.3, 23.2], [-0.75, -7.86, 23.83], [-5.86, -6.48, 24.4], [-5.18, -10.33, 24.82], [-6.25, -7.6, 26.08], [-4.82, -9.04, 26.36], [-6.16, -0.29, 28.04], [-6.76, -6.99, 28.9], [-6.74, -9.16, 30.04], [-6.76, -2.67, 43.66], [-7.5, -5.3, 42.68], [-1.93, -2.68, 42.64], [-4.85, -4.01, 41.75], [-4.85, -6.62, 41.75], [-1.85, -5.32, 41.09], [-0.1, -2.68, 40.93], [-2.9, -2.68, 39.94], [-6.75, -5.32, 39.92], [-3.86, -5.32, 39.14], [-5.75, -2.69, 39.13], [-0.98, -4.0, 38.15], [-0.98, -6.64, 38.15], [-5.76, -5.32, 37.21], [-3.89, -2.68, 37.21], [-6.75, -2.68, 36.3], [-2.9, -5.32, 36.3], [-0.04, -5.32, 35.39], [-1.92, -2.69, 35.39], [-4.84, -4.01, 34.47], [-4.84, -6.64, 34.48], [-1.9, -5.36, 33.47], [-0.01, -2.72, 33.5], [-2.91, -2.66, 32.74], [-6.63, -5.35, 32.57], [-3.83, -5.24, 31.44], [-5.66, -2.64, 31.79], [-0.99, -4.0, 31.0], [-0.96, -6.61, 30.79], [-5.9, -4.59, 29.47], [-3.56, -2.67, 29.92], [-2.61, -5.26, 28.68], [-6.76, -7.94, 43.66], [-7.5, -0.03, 42.68], [-1.93, -7.95, 42.64], [-4.85, -9.28, 41.75], [-4.85, -1.35, 41.75], [-1.85, -0.05, 41.09], [-0.1, -7.96, 40.93], [-2.9, -7.96, 39.94], [-6.75, -0.05, 39.92], [-3.86, -0.05, 39.14], [-5.75, -7.96, 39.13], [-0.98, -9.27, 38.15], [-0.98, -1.36, 38.15], [-5.76, -0.05, 37.21], [-3.89, -7.96, 37.21], [-6.75, -7.96, 36.3], [-2.9, -0.05, 36.3], [-0.04, -0.05, 35.39], [-1.92, -7.96, 35.39], [-4.79, -9.26, 34.47], [-4.81, -1.35, 34.51], [-1.94, 0.02, 33.5], [-7.69, -7.92, 33.41], [-2.94, -7.93, 32.57], [-6.74, -0.07, 32.76], [-3.93, -0.06, 31.66], [-5.77, -8.08, 31.45], [-0.97, -9.19, 30.59], [-1.06, -1.27, 30.94], [-6.1, -0.49, 29.92], [-3.74, -7.75, 29.69], [-3.09, -10.47, 28.93]], "largest_force_eV_per_A": 0.061}, "notes_on_the_results": {"warnings": ["Alone, the slab of Au₂O₃ has states deep in its gap, as a face that isn't fully reconstructed does. Its bare levels, the dipole and the work may therefore be far from a real surface's, and so may the line-up where the crystals hardly bond.", "The joined cell has rearranged, moving an atom of O in Au₂O₃ by 2.6 Å, and another search could end elsewhere.", "The crystals have begun to react or mix, and the values include that. These atoms have lost at least half of their shortest bonds to their own crystal, and are bonded to the other: 4 O of Au₂O₃ (from Au to Nb) and 1 Au of Au₂O₃ (from O to Sn)."]}, "run_times": ["structure search with the learned potential PET-MAD and D3 (204 atoms): 622 s on 16 vCPUs (Intel Xeon).", "r²SCAN+rVV10 potentials and edges of a bulk crystal in our DFT code (10 atoms): 10 s on 16 vCPUs (AMD EPYC).", "HSE06 band edges of a bulk crystal in our DFT code (10 atoms): 13 s on 16 vCPUs (AMD EPYC).", "r²SCAN+rVV10 relaxation of a slab in our DFT code, 3 runs (64 to 204 atoms): 66 to 876 s each on 16 vCPUs (AMD EPYC, Intel Xeon).", "r²SCAN+rVV10 single point of a slab in our DFT code (204 atoms): 808 s on 60 vCPUs (Intel Xeon).", "r²SCAN+rVV10 single point of a slab in our DFT code, 2 runs (64 to 140 atoms): 71 to 309 s each on 16 vCPUs (AMD EPYC)."]}